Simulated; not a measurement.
{"formula": "SrAl2C2", "space_group": "P-3m1", "property": "orbital make-up of the electronic states", "method": {"name": "r²SCAN, with Löwdin's projections of the states", "program": "our DFT code", "known_error": "In our tests on 61 crystals, our DFT code and VASP agreed within 0.05 eV on a centre and 1 point on a share nine times in ten, but another choice of orbitals often changes a share by 10 to 60% of itself, and typically moves a centre by 0.1 eV, or by 0.3 for an early metal's d and 0.7 for a metal's p."}, "notes": ["Our DFT code projects the states on free atoms' orbitals, made orthogonal by Löwdin's method, and our own script averages over energy, so counts and shares are approximate.", "A shell's centre is the mean energy of the middle 80% of its filled states, over all its element's atoms, and its marks are the means around their 10% and 90% points. Its count includes its share of the bonds, so a formally empty shell has one too.", "Energies are from the valence-band top, and states are counted down to −17 eV. A shell may have gaps between its marks, so its centre is a mean and needn't be a level. Weight in a distant band can pull a mark far out, and the centre too.", "The shares of the highest filled and the lowest empty state are means over any states that are degenerate with them. Those within 0.3 eV can differ, since a flatter band nearby can outweigh that state.", "The rest of the states lies in shells that aren't named, such as most elements' outer s, or in no orbital, as between the atoms. Most metals' empty p shells aren't projected on, so their neighbours' counts and shares take in part of that weight.", "The empty d shell of Sr is projected on for the shares, and not for the counts.", "The d shell of Sr is wide enough to take in part of the neighbours' states, so its weight in the filled states can be too high."], "structure": {"cell": {"a": 3.519, "c": 6.584}, "sites": [["Sr", "1a", 0, 0, 0], ["Al", "2d", "1/3", "2/3", 0.3732], ["C", "2d", "1/3", "2/3", 0.6987]], "relaxed_in": "r²SCAN", "starting_structure": "a guess, made by putting other elements into another crystal's structure, and relaxing or resizing it with learned potentials"}, "values": {"filled_shells": {"Al 3p": {"electrons_per_atom": 1.7, "centre_eV": null, "lower_mark_eV": null, "upper_mark_eV": -1.3}, "C 2p": {"electrons_per_atom": 3.9, "centre_eV": -2.25, "lower_mark_eV": -4.8, "upper_mark_eV": -0.6}}, "shares_within_0.3_eV_of_the_valence_band_top_percent": {"C 2p": 87, "Sr 4d": 5, "Al 3p": 3, "the rest": 5}, "shares_within_0.3_eV_of_the_conduction_band_bottom_percent": {"Sr 4d": 57, "Al 3p": 15, "C 2p": 13, "the rest": 16}, "shares_of_the_highest_filled_state_percent": {"C 2p": 94, "Al 3p": 1, "the rest": 5}, "shares_of_the_lowest_empty_state_percent": {"Sr 4d": 56, "Al 3p": 15, "C 2p": 11, "the rest": 17}}, "ground_state": {"method": "r²SCAN", "program": "our DFT code", "energy_above_hull_meV_per_atom": 0, "magnetic_order": "none"}, "notes_on_the_results": {"notes": ["Part of Al 3p lies far down, among the s bands, which pull its lower mark down to −11.2 eV, and can pull its centre too, which comes out at −5.33 eV, so neither is given as a value.", "The remaining notes are on the crystal's structure and ground state.", "At its size, the gap in r²SCAN is typically 20 to 40% too narrow, by our tests, and can be under half the real one."]}, "run_times": {"this_property": ["Our DFT code, r²SCAN single point with density of states, 2 runs (5 atoms, 500 k-points, 2,916-point k-mesh for the density of states): 10 to 12 s each on 4 vCPUs (AMD EPYC).", "Of these, the runs added for the analysis of the shells (methods run: r²SCAN) used 40 vCPU-seconds.", "Of these, the runs added for the analysis of the band edges (methods run: r²SCAN) used 48 vCPU-seconds.", "A calculation may also rest on runs that weren't added for it."]}}